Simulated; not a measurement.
{"material": "amorphous Y₄₅Si₄₃Mg₁₂ oxide", "family": "silicate, aluminate and oxynitride glasses", "design": {"Al": 0, "Mg": 12, "Sr": 0, "La": 0, "Y": 45, "Sc": 0, "Ta": 0, "Ti": 0, "nitrogen": 0}, "nominal_atomic_percent": {"Y": 16.95, "Si": 16.2, "Mg": 4.52, "O": 62.34}, "method": "One small cell of this glass, which a learned potential quenched from the melt. r²SCAN in the DFT code relaxed the atoms without spin, in a cell whose volume the potential had set, and HSE06 was run on the result. A gap lies between a cell's highest filled and lowest empty levels at Γ, so tail and defect states count. The formation energy is from the elements' crystals and O₂ and N₂ molecules, with no correction. The quench is many orders of magnitude faster than any real melt's, and the glass has no hydrogen or pores, so a deposited film may be denser or lighter. This composition may crystallise or unmix when it is really melted.", "check_against_measurements": "None of these values has been checked against measurements.", "atoms_in_the_cell": {"Mg": 4, "O": 51, "Si": 13, "Y": 14}, "shows_crystalline_order": false, "formation_energy_ev_per_atom": -3.358, "r2scan_gap_ev": 4.471, "hse06_gap_ev": 5.509, "relaxation": {"converged": true, "steps": 5, "energy_change_ev": -0.095, "largest_force_left_ev_per_angstrom": 0.052}, "structure_from_the_learned_potential": {"cubic_cell_side_angstrom": 10.271, "positions_angstrom": {"Mg": [[8.055, 4.264, 2.873], [5.746, 2.98, 0.071], [9.313, 6.702, 5.095], [6.291, 6.168, 4.825]], "O": [[2.188, 3.843, 4.035], [8.209, 5.536, 9.149], [4.575, 2.144, 3.814], [4.033, 8.929, 0.721], [5.31, 4.682, 3.863], [5.514, 8.364, 8.133], [3.23, 0.378, 2.694], [9.684, 3.066, 2.534], [1.396, 8.595, 9.59], [3.283, 1.286, 9.918], [9.954, 0.463, 0.179], [10.066, 1.528, 5.005], [6.263, 7.486, 0.434], [1.563, 2.435, 1.167], [6.309, 5.797, 6.734], [9.773, 3.844, 0.002], [7.157, 2.753, 3.878], [7.678, 3.586, 7.427], [1.546, 8.21, 2.252], [9.177, 7.204, 7.056], [2.858, 4.565, 6.523], [1.325, 4.951, 1.568], [6.823, 8.06, 4.469], [5.954, 1.735, 8.704], [2.018, 1.6, 6.252], [10.176, 10.243, 7.184], [2.772, 6.288, 4.361], [7.98, 5.836, 3.95], [8.888, 5.8, 1.44], [9.543, 8.142, 3.696], [0.505, 5.385, 5.621], [0.459, 0.199, 2.843], [3.69, 6.301, 0.293], [3.066, 7.704, 7.259], [1.031, 6.058, 8.695], [5.544, 1.255, 1.344], [9.029, 8.096, 0.185], [5.613, 10.048, 3.534], [7.218, 3.923, 0.923], [4.013, 3.496, 1.012], [4.741, 8.976, 5.634], [3.895, 0.01, 7.749], [4.72, 7.06, 2.501], [2.505, 3.556, 9.078], [7.108, 0.219, 5.764], [5.501, 3.197, 6.062], [8.007, 9.838, 1.776], [7.653, 9.888, 9.278], [9.998, 2.506, 7.465], [5.107, 4.188, 8.448], [1.589, 9.06, 4.761]], "Si": [[4.691, 7.453, 0.885], [5.686, 3.21, 4.406], [6.218, 4.259, 7.239], [4.781, 0.921, 2.703], [0.41, 1.369, 6.534], [6.209, 9.448, 4.957], [2.856, 2.769, 0.158], [2.059, 5.037, 5.184], [8.4, 4.777, 0.267], [0.637, 8.944, 3.443], [0.411, 3.621, 1.376], [8.728, 9.724, 0.284], [4.247, 8.811, 7.227]], "Y": [[3.224, 5.638, 8.419], [3.731, 2.262, 7.584], [3.434, 8.335, 3.781], [1.84, 1.702, 3.992], [9.823, 4.712, 7.69], [3.474, 5.084, 2.485], [7.744, 7.581, 2.343], [0.686, 6.873, 0.473], [0.853, 8.25, 7.559], [1.789, 10.146, 0.735], [8.674, 1.149, 3.326], [7.903, 1.329, 7.644], [5.31, 10.197, 9.698], [7.496, 7.511, 8.563]]}}, "structure_relaxed_by_dft": {"cubic_cell_side_angstrom": 10.271, "positions_angstrom": {"Mg": [[8.071, 4.278, 2.879], [5.745, 2.977, 0.076], [9.256, 6.742, 5.092], [6.266, 6.168, 4.802]], "O": [[2.164, 3.853, 4.038], [8.201, 5.536, 9.147], [4.587, 2.127, 3.835], [4.006, 8.922, 0.747], [5.308, 4.656, 3.863], [5.533, 8.352, 8.124], [3.238, 0.355, 2.74], [9.7, 3.078, 2.521], [1.385, 8.593, 9.588], [3.298, 1.278, 9.916], [9.963, 0.45, 0.15], [10.075, 1.487, 5.008], [6.243, 7.51, 0.457], [1.554, 2.424, 1.136], [6.294, 5.766, 6.693], [9.767, 3.85, 10.256], [7.175, 2.762, 3.891], [7.67, 3.58, 7.422], [1.542, 8.225, 2.248], [9.164, 7.201, 7.068], [2.83, 4.572, 6.518], [1.334, 4.941, 1.547], [6.849, 8.058, 4.519], [5.963, 1.727, 8.729], [2.027, 1.591, 6.248], [10.186, 10.255, 7.204], [2.772, 6.293, 4.367], [7.954, 5.857, 3.925], [8.9, 5.788, 1.445], [9.536, 8.167, 3.681], [0.49, 5.434, 5.605], [0.458, 0.208, 2.817], [3.675, 6.308, 0.303], [3.081, 7.697, 7.263], [1.039, 6.065, 8.676], [5.53, 1.248, 1.358], [9.025, 8.102, 0.214], [5.631, 10.027, 3.535], [7.222, 3.921, 0.927], [4.006, 3.485, 1.015], [4.722, 8.958, 5.63], [3.921, 0.002, 7.755], [4.711, 7.047, 2.522], [2.521, 3.539, 9.062], [7.063, 0.218, 5.811], [5.502, 3.179, 6.064], [8.024, 9.869, 1.779], [7.659, 9.89, 9.289], [10.006, 2.529, 7.432], [5.116, 4.184, 8.442], [1.566, 9.074, 4.75]], "Si": [[4.672, 7.454, 0.909], [5.697, 3.195, 4.413], [6.213, 4.251, 7.229], [4.785, 0.906, 2.724], [0.418, 1.368, 6.54], [6.195, 9.442, 4.973], [2.86, 2.755, 0.152], [2.037, 5.049, 5.184], [8.403, 4.783, 0.269], [0.629, 8.961, 3.428], [0.418, 3.618, 1.348], [8.735, 9.734, 0.288], [4.261, 8.798, 7.232]], "Y": [[3.239, 5.64, 8.408], [3.761, 2.262, 7.595], [3.404, 8.351, 3.778], [1.845, 1.7, 4.011], [9.825, 4.747, 7.662], [3.473, 5.077, 2.495], [7.759, 7.582, 2.33], [0.695, 6.867, 0.452], [0.866, 8.262, 7.541], [1.785, 10.138, 0.718], [8.705, 1.171, 3.291], [7.901, 1.343, 7.651], [5.325, 10.168, 9.713], [7.523, 7.524, 8.576]]}}, "run_times": ["a learned potential's quench at 7 K/ps in LAMMPS, 4 melts to a run, 4 runs (401 atoms): 2,889 to 3,642 s each on 4 vCPUs (AMD EPYC, Intel Xeon).", "a learned potential's quench of 6 small cells in LAMMPS (82 atoms): 211 s on 4 vCPUs (AMD EPYC).", "r²SCAN relaxation, 6 runs (80 to 83 atoms): 26 to 67 s each on 16 vCPUs (AMD EPYC, Intel Xeon).", "r²SCAN single point, 6 runs (80 to 83 atoms): 6 to 21 s each on 16 vCPUs (AMD EPYC, Intel Xeon).", "HSE06 single point, 6 runs (80 to 83 atoms): 11 to 48 s each on 16 vCPUs (AMD EPYC, Intel Xeon)."]}